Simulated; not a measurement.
{"series": "Wet etching by ClO⁻, as an oxidant, with 3 further water molecules: Si–GeH₃, with H or OH on the centre", "what_changes": "the number of OH groups on the centre", "about": "These values are gathered from the members' own records, and the series may have further members that aren't given here. A pair of members is compared in the methods that have both. The methods disagree on it if two put it in opposite orders, each by more than any stated margin, and it's otherwise too close to tell if one is within that margin. Signs are counted likewise. A percentage is null where the mean size is within the margin. Agreement between methods doesn't show that they're right.", "quantities": [{"quantity": "the free-energy barrier at 25 °C, in kJ/mol, as the largest rise from the separate reactants, their complex or an intermediate", "methods_and_checks": ["Each cluster is a free molecule, whose name gives the bond that breaks after a dash, or as atoms 1 and 2 of its SMILES, and one step's rate isn't a film's etch rate. The functionals' values are def2-TZVPD single points by PySCF 2.15.1, in SMD water unless another continuum is named, on B3LYP-D4's structures, which a learned potential proposed, and with B3LYP-D4's vibrations. Any CCSD(T) is Psi4 1.11's DLPNO, with MP2's correction to the basis limit and ωB97M-V's solvation. The separate reactants are the cluster alone, and the etchant with its waters, each at 1 mol/L but for water, which is pure. Every method's barrier is along the path whose top is the lowest found by ωB97M-V, though it may start from a minimum beside that path, and every method's highest free energy is on that same path, which needn't be the lowest by the other methods. These calculations missed their check against measurements. ωB97M-V's barriers are 13 kJ/mol (17%) off on average for molecules in water, and order 49 of 53 clearly different pairs rightly, but its differences are about as far off as the measured ones are large. Against films' etch rates it's 27 kJ/mol (30%) off for Si, Ge and their compounds, and 44 (54%) too low for metals' oxides. It orders only 24 of 35 clear pairs of films rightly, and wrongly makes nitride faster than silica in dilute HF, and Ge slower than Si in H₂O₂.", "The products' complex is the lowest oxidised form that was found, which may lie further steps beyond the last saddle.", "The search sought only the transfer of the oxidant's O, and not of its Cl, which may be much faster."], "members": [{"member": "SiH₃–GeH₃", "note": "Oxidation in one step. Its record lists a doubt.", "ωB97M-V": 62.1, "PBE0-D3(BJ)": 54.0, "r²SCAN-D4": 31.8, "LC-ωPBE-D3(BJ)": 84.4, "CCSD(T)": 59.7, "ωB97M-V in C-PCM": 58.8}, {"member": "SiH₂(OH)–GeH₃", "note": "Oxidation in one step.", "ωB97M-V": 33.8, "PBE0-D3(BJ)": 37.9, "r²SCAN-D4": 31.4, "LC-ωPBE-D3(BJ)": 41.6, "CCSD(T)": 38.1, "ωB97M-V in C-PCM": 32.5}, {"member": "SiH(OH)₂–GeH₃", "note": "Oxidation in several steps.", "ωB97M-V": 34.7, "PBE0-D3(BJ)": 36.6, "r²SCAN-D4": 29.7, "ωB97M-V in C-PCM": 34.1}, {"member": "Si(OH)₃–GeH₃", "note": "Oxidation in one step.", "ωB97M-V": 36.1, "PBE0-D3(BJ)": 42.0, "r²SCAN-D4": 33.8, "LC-ωPBE-D3(BJ)": 44.8, "ωB97M-V in C-PCM": 37.2}]}, {"quantity": "the path's highest free energy above the separate reactants at 25 °C, in kJ/mol", "methods_and_checks": ["Each cluster is a free molecule, whose name gives the bond that breaks after a dash, or as atoms 1 and 2 of its SMILES, and one step's rate isn't a film's etch rate. The functionals' values are def2-TZVPD single points by PySCF 2.15.1, in SMD water unless another continuum is named, on B3LYP-D4's structures, which a learned potential proposed, and with B3LYP-D4's vibrations. Any CCSD(T) is Psi4 1.11's DLPNO, with MP2's correction to the basis limit and ωB97M-V's solvation. The separate reactants are the cluster alone, and the etchant with its waters, each at 1 mol/L but for water, which is pure. Every method's barrier is along the path whose top is the lowest found by ωB97M-V, though it may start from a minimum beside that path, and every method's highest free energy is on that same path, which needn't be the lowest by the other methods. These calculations missed their check against measurements. ωB97M-V's barriers are 13 kJ/mol (17%) off on average for molecules in water, and order 49 of 53 clearly different pairs rightly, but its differences are about as far off as the measured ones are large. Against films' etch rates it's 27 kJ/mol (30%) off for Si, Ge and their compounds, and 44 (54%) too low for metals' oxides. It orders only 24 of 35 clear pairs of films rightly, and wrongly makes nitride faster than silica in dilute HF, and Ge slower than Si in H₂O₂.", "The products' complex is the lowest oxidised form that was found, which may lie further steps beyond the last saddle.", "The search sought only the transfer of the oxidant's O, and not of its Cl, which may be much faster."], "members": [{"member": "SiH₃–GeH₃", "ωB97M-V": 62.1, "PBE0-D3(BJ)": 54.0, "r²SCAN-D4": 31.8, "LC-ωPBE-D3(BJ)": 84.4, "CCSD(T)": 59.7, "ωB97M-V in C-PCM": 58.8}, {"member": "SiH₂(OH)–GeH₃", "ωB97M-V": 33.8, "PBE0-D3(BJ)": 37.9, "r²SCAN-D4": 31.4, "LC-ωPBE-D3(BJ)": 41.6, "CCSD(T)": 38.1, "ωB97M-V in C-PCM": 32.5}, {"member": "SiH(OH)₂–GeH₃", "ωB97M-V": 34.7, "PBE0-D3(BJ)": 36.6, "r²SCAN-D4": 29.7, "ωB97M-V in C-PCM": 34.1}, {"member": "Si(OH)₃–GeH₃", "ωB97M-V": 36.1, "PBE0-D3(BJ)": 42.0, "r²SCAN-D4": 33.8, "LC-ωPBE-D3(BJ)": 44.8, "ωB97M-V in C-PCM": 37.2}]}]}